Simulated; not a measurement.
{"series": "4 layers of WS₂, stacked as AbA BcB CaC AbA", "what_changes": "the vertical field", "about": "These values are gathered from the members' own records, and the series may have further members that aren't given here. A pair of members is compared in the methods that have both. The methods disagree on it if two put it in opposite orders, each by more than any stated margin, and it's otherwise too close to tell if one is within that margin. Signs are counted likewise. A percentage is null where the mean size is within the margin. Agreement between methods doesn't show that they're right.", "quantities": [{"quantity": "the gap in the stack, in eV", "methods_and_checks": ["Plane-wave PAW DFT in VASP, for free-standing layers with static nuclei, each in its method's own structure. Any values in HSE06 or the RPA are instead single points on the r²SCAN+rVV10 structures. Each layer's type of structure is assumed, and it may never have been made in that form. A stacking's letters are its planes' sites from the bottom, with capitals for the anions and a space between layers. A step is the electrostatic potential in the vacuum above less that below. The response to a field wasn't checked against measurements. The atoms are held."], "members": [{"member": "−2 V/nm", "r²SCAN+rVV10": 1.019, "rev-vdW-DF2": 1.02, "LDA": 0.968, "HSE06": 1.371}, {"member": "−1 V/nm", "r²SCAN+rVV10": 1.254, "rev-vdW-DF2": 1.126, "LDA": 1.019}, {"member": "−0.4 V/nm", "r²SCAN+rVV10": 1.312, "rev-vdW-DF2": 1.131, "LDA": 1.005}, {"member": "0 V/nm", "r²SCAN+rVV10": 1.268, "rev-vdW-DF2": 1.107, "LDA": 0.978, "HSE06": 1.672}, {"member": "+0.4 V/nm", "r²SCAN+rVV10": 1.182, "rev-vdW-DF2": 1.064, "LDA": 0.939}, {"member": "+1 V/nm", "r²SCAN+rVV10": 1.036, "rev-vdW-DF2": 0.974, "LDA": 0.863}, {"member": "+2 V/nm", "r²SCAN+rVV10": 0.765, "rev-vdW-DF2": 0.779, "LDA": 0.704, "HSE06": 1.142}], "agreement": {"margin": 0.003, "all methods": {"on_each_member's_sign": {"agree": 7, "disagree": 0}, "on_each_pair's_order": {"agree": 17, "disagree": 4}}, "rev-vdW-DF2 against r²SCAN+rVV10": {"on_each_member's_sign": {"agree": 7, "disagree": 0}, "on_each_pair's_order": {"agree": 19, "disagree": 2}, "mean_difference": -0.0907, "mean_absolute_difference_as_percent_of_the_mean_size": 8.5, "mean_absolute_difference_in_changes_between_members_as_percent_of_their_mean_size": 41.4}, "LDA against r²SCAN+rVV10": {"on_each_member's_sign": {"agree": 7, "disagree": 0}, "on_each_pair's_order": {"agree": 17, "disagree": 4}, "mean_difference": -0.194, "mean_absolute_difference_as_percent_of_the_mean_size": 17.4, "mean_absolute_difference_in_changes_between_members_as_percent_of_their_mean_size": 55.0}, "HSE06 against r²SCAN+rVV10": {"on_each_member's_sign": {"agree": 3, "disagree": 0}, "on_each_pair's_order": {"agree": 3, "disagree": 0}, "mean_difference": 0.378, "mean_absolute_difference_as_percent_of_the_mean_size": 37.1, "mean_absolute_difference_in_changes_between_members_as_percent_of_their_mean_size": 10.3}}}]}